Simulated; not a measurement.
{"formula": "BaSrBi2O6", "space_group": "P2_1", "property": "Seebeck coefficient against doping and temperature", "of": {"carriers": "holes"}, "method": {"name": "Boltzmann equation at a constant relaxation time, on HSE06's bands with spin–orbit coupling, as our own script fitted them to its levels and r²SCAN's", "program": "The DFT code and BoltzTraP2 26.3.1", "known_error": "In our tests on 16 doped crystals with gaps under 1 eV in r²SCAN, it missed 66 measured coefficients by 20 μV/K in the median, and nine in ten by under 70. Our checks add no k-points between the lines that a note describes, so a value can occasionally be off by several times what they show, above all where many bands cross near an edge, as in a supercell."}, "notes": ["Each mass is that of one parabolic band with as many holes and the same conductivity or Seebeck coefficient. Those are of the holes alone, and count the undoped crystal's own among them.", "The values without an axis are for grains of all orientations side by side. In so low a symmetry the axes are the conductivity's principal ones, which are found anew at each doping and temperature.", "While one sign of carrier conducts, the coefficient depends on how the relaxation time changes with energy, and not on its length. The second set of values has scattering in proportion to the density of states, which in doped crystals missed measurements by more, nearly always falling short, and sometimes had the wrong sign.", "The highest power factor is sought among the dopings of 10¹⁷ to 10²¹ per cm³ that give the coefficient the carriers' own sign, and leave the Fermi level within 0.5 eV of the gap.", "Doping only moves the Fermi level in the static crystal's bands, which is crude at 10²¹ per cm³. Phonon drag and polarons are left out, and whether the crystal can be so doped or so heated isn't calculated.", "The remaining notes are on the crystal's structure and ground state.", "With spin–orbit coupling a gap in r²SCAN is usually too narrow, so it needn't be nearer the real one than the gap without."], "caution": "Some of these results are doubtful; see the notes after them.", "values": {"net_doping_per_cm3": [1e+18, 1e+19, 1e+20, 1e+21], "seebeck_coefficient_microvolt_per_K": {"300 K": [628, 430, 232, 74], "600 K": [700, 502, 305, 119], "900 K": [577, 537, 341, 146]}, "seebeck_coefficient_with_scattering_by_density_of_states_microvolt_per_K": {"300 K": [611, 413, 213, 55], "600 K": [675, 479, 282, 111], "900 K": [-117, 503, 328, 143]}, "seebeck_coefficient_by_axis_microvolt_per_K": {"best conducting": {"300 K": [620, 422, 224, 60], "600 K": [686, 488, 290, 106], "900 K": [618, 524, 328, 135]}, "second": {"300 K": [628, 430, 230, 62], "600 K": [690, 492, 294, 106], "900 K": [548, 524, 328, 133]}, "third": {"300 K": [733, 535, 339, 144], "600 K": [802, 603, 402, 174], "900 K": [523, 603, 406, 185]}}, "conductivity_over_relaxation_time_1e18_per_ohm_m_s": {"300 K": [0.031, 0.31, 3.1, 30], "600 K": [0.031, 0.31, 3.1, 30], "900 K": [0.035, 0.3, 3.0, 29]}, "conductivity_over_relaxation_time_by_axis_1e18_per_ohm_m_s": {"best conducting": {"300 K": [0.054, 0.54, 5.4, 45], "600 K": [0.049, 0.49, 4.8, 42], "900 K": [0.05, 0.44, 4.4, 39]}, "second": {"300 K": [0.035, 0.36, 3.6, 32], "600 K": [0.034, 0.34, 3.3, 30], "900 K": [0.037, 0.31, 3.1, 28]}, "third": {"300 K": [0.0041, 0.041, 0.46, 14], "600 K": [0.01, 0.1, 1.1, 17], "900 K": [0.018, 0.15, 1.5, 19]}}, "undoped_seebeck_coefficient_microvolt_per_K": {"600 K": -321, "900 K": -221}, "undoped_seebeck_coefficient_with_scattering_by_density_of_states_microvolt_per_K": {"600 K": -810, "900 K": -532}, "undoped_seebeck_coefficient_by_axis_microvolt_per_K": {"best conducting": {"600 K": -360, "900 K": -262}, "second": {"600 K": -65, "900 K": -67}, "third": {"600 K": -646, "900 K": -380}}, "undoped_conductivity_over_relaxation_time_1e18_per_ohm_m_s": {"600 K": 0.00049, "900 K": 0.023}, "undoped_conductivity_over_relaxation_time_by_axis_1e18_per_ohm_m_s": {"best conducting": {"600 K": 0.00057, "900 K": 0.026}, "second": {"600 K": 0.00055, "900 K": 0.025}, "third": {"600 K": 0.00036, "900 K": 0.018}}, "undoped_carriers_of_each_sign_per_cm3": {"600 K": 4700000000000000.0, "900 K": 2.3e+17}, "fermi_level_below_the_valence_band_top_eV": {"300 K": [-0.13, -0.07, -0.01, 0.12], "600 K": [-0.31, -0.19, -0.06, 0.11], "900 K": [-0.5, -0.32, -0.14, 0.09]}, "conductivity_mass_in_electron_masses": {"300 K": [0.9, 0.9, 0.89, 0.93], "600 K": [0.92, 0.92, 0.92, 0.95], "900 K": [0.95, 0.95, 0.95, 0.98]}, "seebeck_mass_in_electron_masses": {"300 K": [2.8, 2.8, 2.7, 2.5], "600 K": [2.5, 2.5, 2.5, 2.2], "900 K": [2.2, 2.2, 2.2, 1.9]}, "highest_power_factor_over_relaxation_time_1e10_W_per_m_K2_s": {"300 K": 19, "600 K": 45, "900 K": 63}, "doping_at_that_power_factor_per_cm3": {"300 K": 2e+20, "600 K": 6e+20, "900 K": 7e+20}, "seebeck_coefficient_at_that_power_factor_microvolt_per_K": {"300 K": 159, "600 K": 157, "900 K": 175}, "gap_of_these_bands_eV": 1.01}, "structure": {"cell": {"a": 6.044, "b": 6.135, "c": 8.67, "beta": 90.56}, "sites": [["Ba", "2a", 0.2417, 0, 0.0014], ["Sr", "2a", 0.2616, 0.9242, 0.5], ["Bi", "2a", 0.2472, 0.4691, 0.2604], ["Bi", "2a", 0.2482, 0.4681, 0.7407], ["O", "2a", 0.0378, 0.7737, 0.7784], ["O", "2a", 0.0523, 0.7549, 0.2186], ["O", "2a", 0.1491, 0.5071, 0.4962], ["O", "2a", 0.3175, 0.4534, 0.0224], ["O", "2a", 0.4436, 0.193, 0.3128], ["O", "2a", 0.4763, 0.1717, 0.6884]], "relaxed_in": "r²SCAN", "starting_structure": "a guess, made by putting other elements into another crystal's structure, and relaxing or resizing it with learned potentials"}, "ground_state": {"method": "r²SCAN", "program": "dft", "energy_above_hull_meV_per_atom": 4, "magnetic_order": "none"}, "notes_on_the_results": {"notes": ["The bands are r²SCAN's, corrected by a fit to HSE06's own levels at 36 k-points. Near the edges the fit misses a point that is left out of it by about 4 meV, on average.", "The bands have a gap of 1.01 eV, against a gap of 0.59 eV in r²SCAN with spin–orbit coupling.", "Within 0.3 eV of their top, the valence bands have maxima at the zone-boundary point k = (0.5, 0.5, 0) (one valley, shared by 2 bands). Here k is in the reciprocal axes of the conventional cell. Valleys with a barrier of under 15 meV between them count as one. Where two bands cross, the interpolation can make the crossing look like a valley.", "The sums count the calculated bands' states within 1.2 eV of the band edges, with BoltzTraP2's limit on the Fermi function's argument (fd._FD_XMAX) set to 60. For the second set, our script finds the mean squared velocity at each energy in bins of 0.005 meV, on up to eight randomly shifted k-meshes.", "BoltzTraP2 interpolated the bands from 1,599 k-points that symmetry leaves distinct, and misses further points near the edges by about 1 meV. The crystal's lattice planes lie up to 8.7 Å apart, so each k-point near a band edge was put on a line of 12 across the zone, at right angles to those planes. As a check, the sums were repeated with lines of half as many, and with a Fourier series that is smoother from one line to the next, each time with other random shifts. That changes the given tables of Seebeck coefficients and conductivities by 2% or less, with a coefficient's size taken as at least 86 μV/K and at most 500.", "The undoped crystal's own electrons and holes change the coefficient by 10 μV/K or more up to 10¹⁸ per cm³ at 900 K, and the second set's often at heavier doping and lower temperature too. Those values hang on the gap, and on giving electrons and holes the same relaxation time.", "The undoped values hang on the gap, and the coefficient above all on the assumption that electrons and holes have the same relaxation time. At 600 K they hold only for a perfect crystal, since a real one's defects can outnumber so few carriers. At 300 K so few carriers cross the gap that they aren't given.", "The remaining notes are on the crystal's structure and ground state.", "At its size, the gap in r²SCAN is typically 20 to 40% too narrow, by our tests, and can be under half the real one."]}, "run_times": {"this_property": ["r²SCAN+SOC single point with band energies, 13 runs (20 atoms, 60 k-points): from 27 s (bands at 4 k-points) to 2.3 min (bands at 85 k-points) on 16 vCPUs, summing to 22 min.", "Gaussian-process model of a hybrid's correction to the bands, 3 runs: 2 s each on 4 vCPUs (AMD EPYC), summing to 6 s.", "HSE06+SOC single point with band energies, 3 runs (20 atoms, 12 k-points, light settings): from 2.1 min (bands at 9 k-points) to 3.0 min (bands at 12 k-points) on 32 vCPUs (Intel Xeon), summing to 7.2 min.", "r²SCAN+SOC single point with band energies, 11 runs (20 atoms, 60 k-points): from 2.2 min to 4.5 min (both of those: bands at 87 k-points) on 16 vCPUs (Intel Xeon), summing to 37 min.", "BoltzTraP2, band interpolation and Boltzmann transport, 3 runs (20 atoms, 8 bands): from 38 s (1,599 irreducible k-points) to 77 s (1,303 irreducible k-points) on 4 vCPUs (AMD EPYC), summing to 3.0 min.", "BoltzTraP2, band interpolation and search for valleys (20 atoms, 8 bands, 649 irreducible k-points): 31 s on 4 vCPUs (AMD EPYC).", "Together these used 20 vCPU-hours."]}}